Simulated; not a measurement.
{"film": "amorphous InGaZnO₄ of low density (5.24 g/cm³)", "defect": "two H in an oxygen vacancy", "series": "Pairs of H in oxygen vacancies in amorphous InGaZnO₄ of low density (5.24 g/cm³), from site to site", "method": "Plane-wave PAW DFT in our DFT code, at the one k-point (¼, ¼, ¼) and at the film's own fixed lattice. r²SCAN found the structures, with the middle of a smooth cutoff at 330 eV in the searches and then at 540 eV. HSE06, DD-PBE0 and HISS are single points at those structures, at 510 eV. DD-PBE0 has 1/ε∞ = 0.307 of exact exchange, by the film's calculated ε∞, and HISS is a double range-separated hybrid. An even number of electrons was relaxed without spin, and then tested for a lower magnetic state in r²SCAN, but in the hybrids only at saddles with a narrow gap. \"HSE06, relaxed\" is no single point, but has each structure converged again in HSE06. At each charge DFT relaxed starting structures about the site, and for a full shell that stayed there a learned potential proposed more. The lowest form at the site was taken, which needn't be the lowest in the cell. Where hops were searched, it then settled, step by step, into any lower minimum that it reaches with its electrons kept, either over less than 0.2 eV or, if that minimum is no hop away, by a way no higher than its lowest hop. Values are for the settled form unless they say otherwise. At charge 0 only forms with both H on metals were searched, and others may lie lower. At +2, which was searched less widely, the pair is H₂, or one H on metal with a hydroxyl near it. A hop moves an O or H by over 1.5 Å to another site, or changes what an H is bonded to. It keeps any trapped electrons at every minimum and saddle on its way, and in r²SCAN has a barrier back of at least 0.15 eV. Its barrier is r²SCAN's highest saddle over the start, with no zero-point energy or correction for images. Where it has several, those within 0.1 eV of that one were tested too, and some lower ones, as where its prefactor is large. Its rate adds the waiting time over any of them that lengthens the wait by a quarter or more in some method. An untested one may still be the slowest. A rate is along that one way, and counts no time in any minimum but the start. A hop's end may fall further. A single hop may be undone, so these aren't the activation energies of diffusion. Climbing-image nudged elastic bands (NEBs) ran towards the likeliest neighbouring minima. A saddle was sought at each hump, and any that converged was relaxed down both sides, until saddles, or NEBs with no hump, joined the two ends, or a few rounds had run. The lowest hops found are given, with each sort of end in turn. Rates are from harmonic transition-state theory with quantum modes and no thermal expansion, times Skodje and Truhlar's tunnelling factor for a parabolic barrier. A prefactor is one saddle's rate divided by exp(−barrier/kT), so it includes the zero-point energy, which the barrier leaves out. Every method's rate has r²SCAN's prefactor, in which any other mode within 15 cm⁻¹ of zero counts as 15. The modes are the whole cell's, at the lower cutoff. Structures and charges are r²SCAN's. In, Ga and Zn count as bonded to O within 2.65, 2.35 and 2.5 Å, and to H within 2.45, 2.2 and 2.25. A bond to O is broken or made if it passes that by 0.15 Å on both sides. Coordinates are in Å from the O, the vacant site, the H or the middle of two H.", "film's_making": "The film is modelled by 8 cubic, periodic and stoichiometric cells of 168 atoms, with no surface and no hydrogen of their own. A learned potential cooled each from a melt, at 10 K/ps from 1,900 to 700 K, in a swollen box that it then released, which left it less dense, with wider voids. r²SCAN relaxed the cells to zero pressure, though a cube keeps a shear stress of about 1 GPa, and aged them: it put a vacancy (neutral, and +2) or a proton at each O, or a hydride beside each metal atom, relaxed, undid that and relaxed again, and kept any form that was over 0.04 eV lower with no O–O or metal–metal bond. A wider search can still find lower ones. A sputtered or ALD film isn't made so, and its structure may differ.", "known_errors": "At 34 sites r²SCAN's search was repeated with twice the effort and another seed. Of their 50 lowest barriers, 37 stayed within 0.05 eV. The rest moved by a median of 24%, and three several-fold, mostly as the defect began in another form. At the full cutoff and with opposite finite differences, 12 hops' r²SCAN prefactors moved by 0.08 of a decade (root mean square; 20%), but the harmonic approximation itself wasn't tested. Converged again in cells eight times as large, in r²SCAN at the lower cutoff, 61 barriers moved by 0.10 eV (root mean square; 12% of their mean), and most where the defect rearranges the film widely. Nine more had saddles whose filled level lay over r²SCAN's conduction edge or within 0.3 eV of it, and at least four of those ionised. Even with their electrons kept at the defect, the nine fell by 25% on average (17% in HSE06 at those structures), and two by over 75%. At the same structures, 31 r²SCAN barriers differed in VASP by 0.05 eV (root mean square; 6%). Against the RPA at the same structures, 36 barriers of defects with H were on average 12% lower in r²SCAN, and 7 to 8% in HSE06 and DD-PBE0, while HISS's scattered by 12%. For 24 of bare vacancies, the root mean square difference was 5% in HSE06 and DD-PBE0, 10% in r²SCAN and 14% in HISS.", "lab_check": "We found no measured barrier or rate that is known to be this defect's, so these values are unchecked. Models of films' anneals and transistors' drift that were built on like calculations have missed their tests against measurements.", "cell": {"atoms": "In24 Ga24 Zn24 O96", "side_Å": 13.43, "film's_density_g/cm³": 5.24}, "site": "cell 1, site 110 (InGaZn), an O that was chosen at random, apart from its cell's others", "charges": [{"charge": "0", "start": {"vacant_O_site_in_the_perfect_film": {"its_metals_(and_how_many_O_each_has)": "Ga at 1.82 Å (4 O), Zn at 1.90 Å (4 O), In at 2.11 Å (4 O)", "Bader_charge_e": -1.32, "electron's_potential_energy_over_the_mean_at_O_eV": 0.11}, "hydrogen_is": "two H on metals", "hydrogen": [{"nearest_O_Å": 2.809, "its_metals": "Ga at 1.61 Å (3 O), Zn at 1.91 Å (2 O)", "other_H_Å": 2.617, "Bader_charge_e": -0.45}, {"nearest_O_Å": 2.684, "its_metals": "Zn at 1.57 Å (2 O), In at 2.26 Å (5 O)", "other_H_Å": 2.617, "Bader_charge_e": -0.43}]}, "search": "61 relaxations at neighbouring places, 20 NEBs and 27 saddles", "hops": [{"hop": "H moves among the metals", "saddles_on_the_way": 1, "H_moves_Å": [0.94, 1.61], "film's_change": {"furthest_move": "Zn by 1.35 Å", "move_over_0.5_Å": "4 Zn, 1 In and 5 O", "bonds_broken": "1 In–O, 1 Ga–O and 2 Zn–O", "bonds_made": "1 In–O and 2 Zn–O"}, "saddle": {"its_unstable_mode_moves_most": "Zn", "hydrogen": [{"nearest_O_Å": 2.491, "its_metals": "Ga at 1.63 Å (3 O), Zn at 1.76 Å (3 O)", "other_H_Å": 2.426, "Bader_charge_e": -0.46}, {"nearest_O_Å": 2.733, "its_metals": "Zn at 1.70 Å (3 O), In at 1.93 Å (3 O)", "other_H_Å": 2.426, "Bader_charge_e": -0.46}], "imaginary_wavenumber_cm⁻¹": 55}, "end": {"hydrogen_is": "two H on metals", "hydrogen": [{"nearest_O_Å": 2.485, "other_H_Å": 2.394, "Bader_charge_e": -0.46}, {"nearest_O_Å": 2.702, "its_metals": "Zn at 1.78 Å (3 O), In at 1.88 Å (4 O)", "other_H_Å": 2.394, "Bader_charge_e": -0.46}]}, "end_over_the_start_eV": {"r²SCAN": 0.26, "HSE06": 0.14, "DD-PBE0": 0.09, "HISS": 0.05, "HSE06, relaxed": 0.15}, "barrier_eV": {"r²SCAN": 0.47, "HSE06": 0.34, "DD-PBE0": 0.28, "HISS": 0.23, "HSE06, relaxed": 0.34}, "barrier's_range_across_methods": {"eV": 0.24, "percent_of_their_mean": 72}, "zero-point_change_eV": 0.04, "rates": {"100 °C": {"log10_of_the_rate_per_second": {"r²SCAN": 5.9, "HSE06": 7.7, "DD-PBE0": 8.4, "HISS": 9.1, "HSE06, relaxed": 7.7}, "range_in_decades": 3.2, "H's_rate_over_D's": 0.9}, "250 °C": {"prefactor_THz": 2.3, "log10_of_the_rate_per_second": {"r²SCAN": 7.8, "HSE06": 9.1, "DD-PBE0": 9.7, "HISS": 10.1, "HSE06, relaxed": 9.1}, "range_in_decades": 2.3, "H's_rate_over_D's": 1.0}, "400 °C": {"prefactor_THz": 2.6, "log10_of_the_rate_per_second": {"r²SCAN": 8.9, "HSE06": 9.9, "DD-PBE0": 10.3, "HISS": 10.7, "HSE06, relaxed": 9.9}, "H's_rate_over_D's": 1.0}}}, {"hop": "from two H on metals to one H on metal and a hydroxyl", "saddles_on_the_way": 1, "H_moves_Å": [0.31, 2.72], "film's_change": {"furthest_move": "Zn by 1.43 Å", "move_over_0.5_Å": "2 Zn, 4 O and 1 In", "bonds_broken": "1 In–O and 2 Zn–O", "bonds_made": "1 In–O and 1 Zn–O"}, "saddle": {"its_unstable_mode_moves_most": "H", "hydrogen": [{"nearest_O_Å": 2.714, "its_metals": "Ga at 1.59 Å (3 O), Zn at 1.85 Å (2 O)", "other_H_Å": 2.41, "Bader_charge_e": -0.44}, {"nearest_O_Å": 1.455, "its_metals": "Zn at 1.71 Å (2 O)", "other_H_Å": 2.41, "Bader_charge_e": 0.0}], "atoms_within_3.5_Å_of_the_moving_H_xyz": "H 0.00 0.00 0.00; O -0.92 0.86 0.72; Zn 0.21 -1.67 -0.30; H 0.05 -1.86 1.53; O -1.07 -1.76 -1.74; Zn -2.34 -0.37 1.34; O 1.76 1.77 1.34; In 0.11 1.37 2.54; In -2.30 1.70 -0.82; O 3.10 1.03 -0.89; Zn 2.21 2.64 -0.40", "imaginary_wavenumber_cm⁻¹": 1215}, "end": {"hydrogen_is": "one H on metal and a hydroxyl", "hydrogen": [{"nearest_O_Å": 2.785, "its_metals": "Ga at 1.65 Å (4 O), Zn at 1.76 Å (3 O)", "other_H_Å": 2.791, "Bader_charge_e": -0.46}, {"nearest_O_Å": 0.975, "next_O_Å": 2.1, "between_those_O_Å": 3.04, "nearest_O's_metals": "Zn at 1.99 Å (4 O), In at 2.12 Å (6 O)", "other_H_Å": 2.791, "Bader_charge_e": 0.6}], "trapped_electrons": {"of_the_highest_filled_level": "In with 3 O has 40% (and gains 1.02 e)"}}, "end_over_the_start_eV": {"r²SCAN": -1.27, "HSE06": -1.35, "DD-PBE0": -1.3, "HISS": -1.17, "HSE06, relaxed": -1.33}, "barrier's_range_across_methods": {"eV": 0.59, "percent_of_their_mean": 32}, "zero-point_change_eV": -0.09, "rates": {"100 °C": {"prefactor_THz": 1100.0, "log10_of_the_rate_per_second": {"HSE06": -9.1, "DD-PBE0": -11.2, "HISS": -14.3, "HSE06, relaxed": -9.2}, "range_in_decades": 5.1, "H's_rate_over_D's": 3.5}, "250 °C": {"prefactor_THz": 360.0, "log10_of_the_rate_per_second": {"HSE06": -2.7, "DD-PBE0": -4.1, "HISS": -6.4, "HSE06, relaxed": -2.7}, "range_in_decades": 3.7, "H's_rate_over_D's": 2.1}, "400 °C": {"prefactor_THz": 230.0, "log10_of_the_rate_per_second": {"HSE06": 1.0, "DD-PBE0": -0.2, "HISS": -1.9, "HSE06, relaxed": 0.9}, "range_in_decades": 2.8, "H's_rate_over_D's": 1.7}}, "notes": ["At the saddle, in r²SCAN, the highest filled level lies over the conduction edge or within 0.3 eV of it, so in a larger cell the band may take its electrons.", "At the saddle, in HSE06, DD-PBE0 and HISS, two electrons are unpaired, though the structure was found without spin."]}, {"hop": "from two H on metals to H₂", "saddles_on_the_way": 1, "H_moves_Å": [3.65, 2.5], "film's_change": {"furthest_move": "Zn by 1.43 Å", "move_over_0.5_Å": "3 Zn, 1 In and 4 O", "bonds_broken": "1 In–O, 1 Ga–O and 2 Zn–O", "bonds_made": "2 In–O and 2 Zn–O"}, "saddle": {"its_unstable_mode_moves_most": "H", "hydrogen": [{"nearest_O_Å": 2.623, "its_metals": "Zn at 1.62 Å (2 O), Ga at 1.91 Å (3 O)", "other_H_Å": 1.163, "Bader_charge_e": -0.14}, {"nearest_O_Å": 2.759, "its_metals": "Zn at 1.71 Å (2 O)", "other_H_Å": 1.163, "Bader_charge_e": -0.29}], "atoms_within_3.5_Å_of_the_moving_H_xyz": "H 0.00 0.00 0.00; H 0.39 0.25 -1.07; Zn -0.98 -0.77 -1.04; Ga -0.03 -0.93 1.67; O 1.46 0.29 2.16; In 2.34 1.45 0.41; O 1.11 -2.38 1.10; In -0.91 2.22 1.72; O 0.66 2.88 0.60; O -0.64 -2.66 -1.33; O -2.28 2.13 0.22; O 3.14 -0.40 -0.15; O -2.40 -0.18 -2.12; Ga 0.84 -3.31 -0.43", "imaginary_wavenumber_cm⁻¹": 1216}, "end": {"hydrogen_is": "H₂", "hydrogen": [{"nearest_O_Å": 2.588, "other_H_Å": 0.751, "Bader_charge_e": -0.04}, {"nearest_O_Å": 2.361, "other_H_Å": 0.751, "Bader_charge_e": 0.02}], "trapped_electrons": {"of_the_highest_filled_level": "Ga with 3 O has 19% (and gains 0.75 e), Zn with 3 O has 17% (and gains 0.38 e)", "closest_of_those_metals": "Ga–Zn at 2.54 Å, against 3.25 in the perfect film"}}, "end_over_the_start_eV": {"r²SCAN": -0.27, "HSE06": -0.31, "DD-PBE0": -0.28, "HISS": -0.22, "HSE06, relaxed": -0.3}, "barrier_eV": {"r²SCAN": 1.73, "HSE06": 1.82, "DD-PBE0": 1.9, "HISS": 2.03, "HSE06, relaxed": 1.81}, "barrier's_range_across_methods": {"eV": 0.3, "percent_of_their_mean": 16}, "zero-point_change_eV": -0.08, "rates": {"100 °C": {"prefactor_THz": 760.0, "log10_of_the_rate_per_second": {"r²SCAN": -8.5, "HSE06": -9.6, "DD-PBE0": -10.7, "HISS": -12.6, "HSE06, relaxed": -9.6}, "range_in_decades": 4.1, "H's_rate_over_D's": 3.7}, "250 °C": {"prefactor_THz": 260.0, "log10_of_the_rate_per_second": {"r²SCAN": -2.2, "HSE06": -3.1, "DD-PBE0": -3.9, "HISS": -5.2, "HSE06, relaxed": -3.0}, "range_in_decades": 2.9, "H's_rate_over_D's": 2.2}, "400 °C": {"prefactor_THz": 170.0, "log10_of_the_rate_per_second": {"r²SCAN": 1.3, "HSE06": 0.6, "DD-PBE0": 0.0, "HISS": -1.0, "HSE06, relaxed": 0.7}, "range_in_decades": 2.3}}}]}], "note_on_the_runs": "A run of rough relaxations has up to four, with the time of all and the steps of the longest.", "run_times": ["rough r²SCAN relaxations of a search, in our DFT code, 16 runs (169 atoms): 400 to 960 s each on 8 vCPUs (AMD EPYC, Intel Xeon).", "rough r²SCAN bands, with their saddles and descents, in our DFT code, 20 runs (169 atoms): 248 to 2,272 s each on 8 vCPUs (AMD EPYC, Intel Xeon).", "r²SCAN saddle search and single point, in our DFT code, 3 runs (169 atoms): 319 to 865 s each on 8 vCPUs (AMD EPYC).", "single points in HSE06, DD-PBE0, HISS, with the search for lower states, in our DFT code, 6 runs (169 atoms): 39 to 233 s each on one H200.", "HSE06 saddle search and single point, in our DFT code, 3 runs (169 atoms): 32 to 38 s each on one H200.", "r²SCAN relaxation and single point, in our DFT code, 3 runs (169 atoms): 258 to 327 s each on 8 vCPUs (AMD EPYC).", "HSE06 relaxation and single point, in our DFT code, 3 runs (169 atoms): 22 to 26 s each on one H200.", "the whole cell's rough r²SCAN force constants, by finite differences, in our DFT code, 4 runs (169 atoms): 181 to 204 s each on one H200."]}